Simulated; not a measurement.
{"film": "amorphous InGaZnO₄", "defect": "one H in an oxygen vacancy", "series": "Single H atoms in oxygen vacancies in amorphous InGaZnO₄, from site to site", "method": "Plane-wave PAW DFT in our DFT code, at the one k-point (¼, ¼, ¼) and at the film's own fixed lattice. r²SCAN found the structures, with the middle of a smooth cutoff at 330 eV in the searches and then at 540 eV. HSE06, DD-PBE0 and HISS are single points at those structures, at 510 eV. DD-PBE0 has 1/ε∞ = 0.276 of exact exchange, by the film's calculated ε∞, and HISS is a double range-separated hybrid. An even number of electrons was relaxed without spin, and then tested for a lower magnetic state in r²SCAN, but in the hybrids only at saddles with a narrow gap. \"HSE06, relaxed\" is no single point, but has each structure converged again in HSE06. At each charge DFT relaxed starting structures about the site, and for a full shell that stayed there a learned potential proposed more. The lowest form at the site was taken, which needn't be the lowest in the cell. Where hops were searched, it then settled, step by step, into any lower minimum that it reaches with its electrons kept, either over less than 0.2 eV or, if that minimum is no hop away, by a way no higher than its lowest hop. Values are for the settled form unless they say otherwise. Only forms with the H on metal were searched, and a hydroxyl beside trapped electrons may lie lower. Further electrons count as the defect's if a metal within 4.2 Å of the H has a good share of them, so their trap may be a new bond beside it. Some starts at −1 moved metals or an O by 1 to 3 Å to make room for one, and how fast such a form arises is unknown. The learned potential followed up only the first round of those starts, and only where that gave a new or lower form. A hop moves an O or H by over 1.5 Å to another site, or changes what an H is bonded to. It keeps any trapped electrons at every minimum and saddle on its way, and in r²SCAN has a barrier back of at least 0.15 eV. Its barrier is r²SCAN's highest saddle over the start, with no zero-point energy or correction for images. Where it has several, those within 0.1 eV of that one were tested too, and some lower ones, as where its prefactor is large. Its rate adds the waiting time over any of them that lengthens the wait by a quarter or more in some method. An untested one may still be the slowest. A rate is along that one way, and counts no time in any minimum but the start. A hop's end may fall further. A single hop may be undone, so these aren't the activation energies of diffusion. Climbing-image nudged elastic bands (NEBs) ran towards the likeliest neighbouring minima. A saddle was sought at each hump, and any that converged was relaxed down both sides, until saddles, or NEBs with no hump, joined the two ends, or a few rounds had run. The lowest hops found are given, with each sort of end in turn. Rates are from harmonic transition-state theory with quantum modes and no thermal expansion, times Skodje and Truhlar's tunnelling factor for a parabolic barrier. A prefactor is one saddle's rate divided by exp(−barrier/kT), so it includes the zero-point energy, which the barrier leaves out. Every method's rate has r²SCAN's prefactor, in which any other mode within 15 cm⁻¹ of zero counts as 15. The modes are the whole cell's, at the lower cutoff. Structures and charges are r²SCAN's. In, Ga and Zn count as bonded to O within 2.65, 2.35 and 2.5 Å, and to H within 2.45, 2.2 and 2.25. A bond to O is broken or made if it passes that by 0.15 Å on both sides. Coordinates are in Å from the O, the vacant site, the H or the middle of two H.", "film's_making": "The film is modelled by 8 cubic, periodic and stoichiometric cells of 168 atoms, with no surface and no hydrogen of their own. A learned potential cooled each from a melt, at 10 K/ps from 1,900 to 700 K, at no pressure. r²SCAN relaxed the cells to zero pressure, though a cube keeps a shear stress of about 1 GPa, and aged them: it put a vacancy (neutral, and +2) or a proton at each O, or a hydride beside each metal atom, relaxed, undid that and relaxed again, and kept any form that was over 0.04 eV lower with no O–O or metal–metal bond. A wider search can still find lower ones. A sputtered or ALD film isn't made so, and its structure may differ.", "known_errors": "At 34 sites r²SCAN's search was repeated with twice the effort and another seed. Of their 50 lowest barriers, 37 stayed within 0.05 eV. The rest moved by a median of 24%, and three several-fold, mostly as the defect began in another form. At the full cutoff and with opposite finite differences, 12 hops' r²SCAN prefactors moved by 0.08 of a decade (root mean square; 20%), but the harmonic approximation itself wasn't tested. Converged again in cells eight times as large, in r²SCAN at the lower cutoff, 61 barriers moved by 0.10 eV (root mean square; 12% of their mean), and most where the defect rearranges the film widely. Nine more had saddles whose filled level lay over r²SCAN's conduction edge or within 0.3 eV of it, and at least four of those ionised. Even with their electrons kept at the defect, the nine fell by 25% on average (17% in HSE06 at those structures), and two by over 75%. At the same structures, 31 r²SCAN barriers differed in VASP by 0.05 eV (root mean square; 6%). Against the RPA at the same structures, 36 barriers of defects with H were on average 12% lower in r²SCAN, and 7 to 8% in HSE06 and DD-PBE0, while HISS's scattered by 12%. For 24 of bare vacancies, the root mean square difference was 5% in HSE06 and DD-PBE0, 10% in r²SCAN and 14% in HISS.", "lab_check": "We found no measured barrier or rate that is known to be this defect's, so these values are unchecked. Models of films' anneals and transistors' drift that were built on like calculations have missed their tests against measurements.", "cell": {"atoms": "In24 Ga24 Zn24 O96", "side_Å": 12.85, "film's_density_g/cm³": 5.84}, "site": "cell 7, site 153 (InGaZn), an O that was chosen at random, apart from its cell's others", "charges": [{"charge": "+1", "start": {"vacant_O_site_in_the_perfect_film": {"its_metals_(and_how_many_O_each_has)": "Ga at 1.81 Å (4 O), Zn at 2.00 Å (4 O), In at 2.10 Å (5 O)", "Bader_charge_e": -1.3, "electron's_potential_energy_over_the_mean_at_O_eV": 0.12}, "hydrogen_is": "H on metal", "hydrogen": [{"nearest_O_Å": 2.655, "its_metals": "Ga at 1.60 Å (3 O), Zn at 2.00 Å (3 O), In at 2.40 Å (4 O)", "Bader_charge_e": -0.47}]}, "search": "48 relaxations at neighbouring places, 34 NEBs and 44 saddles", "hops": [{"hop": "from H on metal to a hydroxyl", "saddles_on_the_way": 1, "H_moves_Å": [2.54], "film's_change": {"furthest_move": "O by 0.58 Å", "move_over_0.5_Å": "1 O"}, "saddle": {"its_unstable_mode_moves_most": "H", "hydrogen": [{"nearest_O_Å": 1.385, "next_O_Å": 2.61, "between_those_O_Å": 3.22, "nearest_O's_metals": "Ga at 1.88 Å (4 O), Zn at 1.93 Å (4 O), Zn at 2.04 Å (4 O)", "its_metals": "Ga at 1.81 Å (3 O), In at 2.15 Å (4 O)", "Bader_charge_e": -0.05}], "atoms_within_3.5_Å_of_the_moving_H_xyz": "H 0.00 0.00 0.00; O 0.87 0.60 0.89; Ga -1.04 0.87 -1.21; In -0.41 -2.11 -0.04; Zn 1.77 1.31 -0.66; O -2.14 1.48 0.18; O 0.35 2.05 -1.79; Zn 2.09 -0.74 1.82; O 1.53 -2.36 0.69; Ga 0.52 2.11 1.95; O -2.49 -1.69 0.52; O 2.98 0.24 -1.71", "imaginary_wavenumber_cm⁻¹": 1251}, "end": {"hydrogen_is": "a hydroxyl", "hydrogen": [{"nearest_O_Å": 1.025, "next_O_Å": 1.56, "between_those_O_Å": 2.54, "nearest_O's_metals": "Ga at 1.92 Å (4 O), Zn at 1.97 Å (4 O), Zn at 2.10 Å (4 O)", "Bader_charge_e": 0.62}], "trapped_electrons": {"of_the_highest_filled_level": "Ga with 3 O has 22% (and gains 0.78 e), Zn with 3 O has 16% (and gains 0.33 e)", "closest_of_those_metals": "Ga–Zn at 2.51 Å, against 3.21 in the perfect film"}}, "end_over_the_start_eV": {"r²SCAN": 0.29, "HSE06": 0.23, "DD-PBE0": 0.26, "HISS": 0.4, "HSE06, relaxed": 0.23}, "barrier_eV": {"r²SCAN": 1.29, "HSE06": 1.32, "DD-PBE0": 1.36, "HISS": 1.52, "HSE06, relaxed": 1.33}, "barrier's_range_across_methods": {"eV": 0.23, "percent_of_their_mean": 17}, "zero-point_change_eV": -0.07, "rates": {"100 °C": {"prefactor_THz": 110.0, "log10_of_the_rate_per_second": {"r²SCAN": -3.4, "HSE06": -3.8, "DD-PBE0": -4.3, "HISS": -6.5, "HSE06, relaxed": -4.0}, "range_in_decades": 3.2, "H's_rate_over_D's": 3.8}, "250 °C": {"prefactor_THz": 38.0, "log10_of_the_rate_per_second": {"r²SCAN": 1.2, "HSE06": 0.8, "DD-PBE0": 0.5, "HISS": -1.1, "HSE06, relaxed": 0.7}, "range_in_decades": 2.3, "H's_rate_over_D's": 2.2}, "400 °C": {"prefactor_THz": 25.0, "log10_of_the_rate_per_second": {"r²SCAN": 3.8, "HSE06": 3.5, "DD-PBE0": 3.2, "HISS": 2.0, "HSE06, relaxed": 3.4}, "range_in_decades": 1.8, "H's_rate_over_D's": 1.8}}}, {"hop": "from H on metal to a hydroxyl", "saddles_on_the_way": 1, "H_moves_Å": [2.93], "film's_change": {"furthest_move": "Zn by 0.94 Å", "move_over_0.5_Å": "2 Zn, 1 In and 1 O", "bonds_broken": "1 In–O, 1 Ga–O and 2 Zn–O", "bonds_made": "3 Zn–O"}, "saddle": {"its_unstable_mode_moves_most": "H", "hydrogen": [{"nearest_O_Å": 1.333, "next_O_Å": 2.61, "between_those_O_Å": 2.6, "nearest_O's_metals": "Ga at 1.89 Å (5 O), In at 2.10 Å (4 O), Zn at 2.36 Å (4 O)", "its_metals": "Ga at 1.90 Å (3 O), Zn at 1.96 Å (4 O), In at 2.21 Å (4 O)", "Bader_charge_e": 0.03}], "atoms_within_3.5_Å_of_the_moving_H_xyz": "H 0.00 0.00 0.00; O -0.16 -1.32 0.00; Ga 0.05 1.88 0.24; Zn 0.82 -0.12 -1.78; In 0.80 -0.96 1.82; Ga -1.99 -1.43 0.49; O -1.28 -0.55 2.21; O 2.26 -1.16 -1.18; O -0.80 0.21 -2.79; O -2.90 -0.05 -0.40; O -1.25 2.57 -0.91; O -0.92 2.51 1.74; Ga -2.45 1.38 -1.96; O 1.47 3.10 -0.19; O 1.88 1.50 2.50", "imaginary_wavenumber_cm⁻¹": 1349}, "end": {"hydrogen_is": "a hydroxyl", "hydrogen": [{"nearest_O_Å": 0.964, "next_O_Å": 2.31, "between_those_O_Å": 2.84, "nearest_O's_metals": "Ga at 1.97 Å (5 O), In at 2.20 Å (4 O), Zn at 2.30 Å (5 O)", "Bader_charge_e": 0.57}], "trapped_electrons": {"of_the_highest_filled_level": "Ga with 3 O has 17% (and gains 0.71 e), In with 4 O has 11% (and gains 0.34 e), Zn with 3 O has 8% (and gains 0.17 e)", "closest_of_those_metals": "Ga–Zn at 2.75 Å, against 3.21 in the perfect film"}}, "end_over_the_start_eV": {"r²SCAN": -0.06, "HSE06": -0.11, "DD-PBE0": -0.09, "HISS": 0.04}, "barrier_eV": {"r²SCAN": 1.54, "HSE06": 1.61, "DD-PBE0": 1.66, "HISS": 1.92, "HSE06, relaxed": 1.58}, "barrier's_range_across_methods": {"eV": 0.38, "percent_of_their_mean": 23}, "zero-point_change_eV": -0.09, "rates": {"100 °C": {"prefactor_THz": 1600.0, "log10_of_the_rate_per_second": {"r²SCAN": -5.6, "HSE06": -6.5, "DD-PBE0": -7.2, "HISS": -10.8, "HSE06, relaxed": -6.1}, "range_in_decades": 5.2, "H's_rate_over_D's": 4.6}, "250 °C": {"prefactor_THz": 400.0, "log10_of_the_rate_per_second": {"r²SCAN": -0.2, "HSE06": -0.9, "DD-PBE0": -1.4, "HISS": -3.9, "HSE06, relaxed": -0.6}, "range_in_decades": 3.7, "H's_rate_over_D's": 2.3}, "400 °C": {"prefactor_THz": 240.0, "log10_of_the_rate_per_second": {"r²SCAN": 2.8, "HSE06": 2.3, "DD-PBE0": 1.9, "HISS": 0.0, "HSE06, relaxed": 2.6}, "range_in_decades": 2.9, "H's_rate_over_D's": 1.9}}, "notes": ["At the end, relaxing in HSE06 led to another structure, with a move of 0.7 Å, so that has no value."]}, {"hop": "H moves among the metals", "saddles_on_the_way": 2, "H_moves_Å": [3.33], "film's_change": {"furthest_move": "O by 1.64 Å", "move_over_0.5_Å": "3 O and 3 Zn", "bonds_broken": "1 In–O and 3 Zn–O", "bonds_made": "2 Zn–O"}, "saddle": {"its_unstable_mode_moves_most": "H", "hydrogen": [{"nearest_O_Å": 2.192, "its_metals": "Ga at 1.66 Å (3 O), Zn at 1.86 Å (4 O), Ga at 2.01 Å (4 O)", "Bader_charge_e": -0.43}], "atoms_within_3.5_Å_of_the_moving_H_xyz": "H 0.00 0.00 0.00; Ga -0.98 -0.18 -1.33; Zn 1.57 -0.81 -0.57; Ga 0.48 -0.03 1.96; O 0.77 -1.78 1.02; O 0.67 0.25 -2.11; O -0.25 1.60 1.55; O -2.35 -0.22 -0.06; Zn 1.07 2.03 -1.14; Zn -2.09 1.32 1.33; O 2.68 0.89 -0.43; O 2.20 0.46 2.48; O -1.91 -0.64 -2.80", "imaginary_wavenumber_cm⁻¹": 121}, "end": {"hydrogen_is": "H on metal", "hydrogen": [{"nearest_O_Å": 2.399, "its_metals": "Ga at 1.61 Å (3 O), Zn at 1.66 Å (4 O)", "Bader_charge_e": -0.45}]}, "end_over_the_start_eV": {"r²SCAN": 1.48, "HSE06": 1.46, "DD-PBE0": 1.48, "HISS": 1.51, "HSE06, relaxed": 1.43}, "barrier_eV": {"r²SCAN": 2.94, "HSE06": 2.96, "DD-PBE0": 2.99, "HISS": 3.11, "HSE06, relaxed": 2.92}, "barrier's_range_across_methods": {"eV": 0.18, "percent_of_their_mean": 6}, "zero-point_change_eV": 0.0, "rates": {"100 °C": {"prefactor_THz": 2.9, "log10_of_the_rate_per_second": {"r²SCAN": -27.3, "HSE06": -27.5, "DD-PBE0": -27.9, "HISS": -29.5, "HSE06, relaxed": -27.0}, "range_in_decades": 2.5, "H's_rate_over_D's": 1.0}, "250 °C": {"prefactor_THz": 3.1, "log10_of_the_rate_per_second": {"r²SCAN": -15.9, "HSE06": -16.0, "DD-PBE0": -16.3, "HISS": -17.4, "HSE06, relaxed": -15.7}, "range_in_decades": 1.8, "H's_rate_over_D's": 1.0}, "400 °C": {"prefactor_THz": 3.1, "log10_of_the_rate_per_second": {"r²SCAN": -9.5, "HSE06": -9.7, "DD-PBE0": -9.9, "HISS": -10.8, "HSE06, relaxed": -9.4}, "range_in_decades": 1.4, "H's_rate_over_D's": 1.0}}}]}], "note_on_the_runs": "A run of rough relaxations has up to four, with the time of all and the steps of the longest.", "run_times": ["rough r²SCAN relaxations of a search, in our DFT code, 13 runs (168 atoms): 245 to 575 s each on 8 vCPUs (AMD EPYC).", "rough r²SCAN bands, with their saddles and descents, in our DFT code, 34 runs (168 atoms): 255 to 1,859 s each on 8 vCPUs (AMD EPYC).", "r²SCAN saddle search and single point, in our DFT code, 3 runs (168 atoms): 199 to 274 s each on 8 vCPUs (AMD EPYC).", "single points in HSE06, DD-PBE0, HISS, with the search for lower states, in our DFT code, 6 runs (168 atoms): 38 to 48 s each on one H200.", "HSE06 saddle search and single point, in our DFT code, 3 runs (168 atoms): 26 to 74 s each on one H200.", "r²SCAN relaxation and single point, in our DFT code, 3 runs (168 atoms): 208 to 231 s each on 8 vCPUs (AMD EPYC).", "HSE06 relaxation and single point, in our DFT code, 3 runs (168 atoms): 21 to 25 s each on one H200.", "the whole cell's rough r²SCAN force constants, by finite differences, in our DFT code, 4 runs (168 atoms): 161 to 198 s each on one H200."]}